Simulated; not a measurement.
{"capacitor": "A film of polar (Pca2₁) Hf₀.₅Zr₀.₅O₂ (001), 8 cation planes thick, at the polar bulk's lattice, between Pt(110) electrodes, polarised upwards, with one O vacancy in the outermost layer at the top face", "model": "It's a periodic stack at 0 K, which starts as one domain with abrupt, coherent interfaces, though the search may move their outermost anions. One slab of the electrode joins the film's top to the next image's bottom, which shorts the capacitor. The cell's area is 79.2 Å², each plane has 6 of the film's cations, and the electrodes are strained onto it. The alloy is one ordered arrangement, with the same composition in every layer, so its gap can differ from a random alloy's. Unless a change is named, the film starts stoichiometric, with each face ending in half of a plane of O, one for each outermost cation. Polarisation is counted from the cubic fluorite's, with every O kept between its two planes of cations.", "method": "Plane-wave PAW DFT in VASP 6.6.1 at 520 eV, with 2 irreducible k-points, Gaussian smearing of 0.15 eV and no spin. For each face the learned potential PET-MAD proposed structures, from a basin-hopping search of the registry and the outermost atoms' places, at one orientation of the electrode. Where it found several low ones, they were ranked by three DFT steps each, in a film of 6 cation planes whose middle was held as in the bulk. The whole stack's atoms and its third cell vector were then relaxed in r²SCAN+rVV10, with PET-MAD proposing the steps. Every other method is a single point on that structure. In that relaxed stack PET-MAD tried 18 anions to take. After three DFT steps its best starts had 0.28 eV, 0.00 eV, 1.11 eV (from the unrelaxed site), 0.28 eV, 0.21 eV, 0.28 eV (from the unrelaxed site) and 0.00 eV over the one that was relaxed in r²SCAN+rVV10, as a neutral cell. The defect repeats every 79 Å² (1.3×10¹⁴ cm⁻²), with its nearest image 5.2 Å away. A defect can trade electrons with the electrodes, and a charged one is then a sheet of charge, which can cost more than a dilute one would. The O goes to O₂ at 0 K, with no zero-point energy or correction of the molecule's binding. Where atoms took each other's sites, the defect is given where it ended. The emptied site is carried with the cation planes beside it. The bands' shifts are those of the electrostatic potential at the cations. A barrier is the distance from the Fermi level to the film's band edge, extrapolated to its outermost cations along the straight line of the electrostatic potential at its middle's atoms, whose slope is the field. In a polar (001) fluorite that line is fitted with a tail from each face, which falls to 31% a plane, so its field is the one that the middle would have without the faces' distortions. r²SCAN+rVV10's edges are those of a crystal that repeats the film's middle, on a Γ-centred mesh and without spin–orbit coupling. A layer's offset is null where it lacks a fifth or more of the bulk's anions. The outermost layer has the O on both sides of the outermost cations.", "known_errors": "These energies have no measured values to be checked against. Faces of nearly the same energy can have very different barriers, and the search can miss a lower one. Between HfO₂, Hf₀.₅Zr₀.₅O₂ and ZrO₂ on one electrode, beyond the usual shift between those films, 30% of the barriers differed by over 0.25 eV (14% of their mean), and the worst by 2.5 eV, which can reverse the change on switching. So such a difference may come from the face that was found, and not from the film or electrode.", "numerical_checks": "The relaxation took 8 DFT points, and left a largest force of 0.013 eV/Å. A single point with spin ended with no moment over 0.05 µB.", "doubts": ["The electrode is strained by up to 5.7%.", "Some of these results are doubtful; see the notes after them."], "the_film's_bulk": {"lattice": "stress-free", "atoms_in_its_cell": 12, "that_cell's_r²SCAN+rVV10_edges_A": [5.245, 5.035, 5.057], "angles_deg": [90.0, 90.0, 90.0], "gaps_eV": {"r²SCAN+rVV10": 4.59, "PBEsol": 4.03, "LDA": 3.97, "RPBE": 4.14, "TASK": 5.33, "HSE06": 5.75}, "the_polar_phase's_r²SCAN+rVV10_polarisation_across_the_film_uC_per_cm2": 54.7, "its_PBEsol_optical_permittivity": 5.22}, "the_electrodes": {"crystal": "fcc Pt", "face": "Pt(110)", "r²SCAN+rVV10_bulk_a_b_c_A": [3.935, 3.935, 3.935], "principal_strains_to_fit_the_film_percent": [-4.0, -5.7], "atomic_planes": 7, "atoms_in_its_first_plane": {"Pt": 8}}, "energy_to_make_it_eV": {"r²SCAN+rVV10": 3.08, "PBEsol": 2.73, "LDA": 3.08, "RPBE": 2.42, "the_methods_agree_in_sign": "yes", "PBEsol_on_a_finer_k-mesh": 2.73}, "without_the_defect": {"outcome": "It stays polar, with 114% of the bulk's polarisation across its middle.", "r²SCAN+rVV10_barriers_at_the_bottom_and_top_eV": {"for_electrons": [2.48, 3.3], "for_holes": [2.13, 1.31]}, "r²SCAN+rVV10_upward_field_MV_per_cm": 4.7}, "r²SCAN+rVV10_surroundings": {"the_emptied_site": {"height_above_the_bottom_cation_plane_A": 18.02, "its_nearest_atoms_before_A": "Hf 2.03; Zr 2.05; Pt 2.20; O 2.80; O 2.80; O 2.83; O 2.85; O 2.89", "and_after_A": "Hf 1.89; O 1.93; Zr 2.09; Pt 2.14; O 2.33; O 2.80"}, "electrons_that_the_electrode's_own_atoms_gain_at_the_bottom_and_top_by_Bader": [0.01, 0.88], "cation_planes_from_the_bottom": {"height_A": [0.0, 2.51, 5.04, 7.56, 10.08, 12.59, 15.06, 17.45], "cations'_offset_above_their_layer's_anions_A": [null, 0.32, 0.32, 0.32, 0.33, 0.34, 0.34, null], "that_offset_in_the_bulk_A": [0.29, 0.29, 0.29, 0.29, 0.29, 0.29, 0.29, 0.29], "states_at_the_Fermi_level_per_eV_and_cation": [0.033, 0.0029, 0.00017, 1.3e-05, 2.1e-05, 0.00028, 0.0028, 0.045], "cations'_mean_Bader_charge_e": [2.61, 2.67, 2.67, 2.67, 2.67, 2.67, 2.66, 2.48], "that_offset_without_the_defect_A": [null, 0.32, 0.33, 0.33, 0.33, 0.34, 0.36, null], "the_defect's_shift_of_the_bands_against_the_Fermi_level_eV": [-0.02, -0.03, -0.04, -0.06, -0.08, -0.11, -0.17, -0.09]}}, "r²SCAN+rVV10_structure": {"formula": "O95Hf24Zr24Pt56", "cell_A": [[5.245, 0.0, 0.0], [0.005, 15.105, 0.0], [-2.086, 7.341, 31.706]], "only_these_atoms_are_printed": "those within 4.5 Å of the defect", "the_emptied_site_x_y_z_A": [4.57, 10.8, 18.02], "atoms_x_y_z_A": "Hf 5.07 9.86 15.05; Zr 2.46 12.71 15.06; O 0.81 11.61 15.52; O 3.72 11.12 16.31; O 3.87 13.68 16.38; O 3.92 8.60 16.40; O 1.28 9.12 16.46; O 1.22 13.94 16.48; Hf 5.20 12.40 17.24; Hf 0.18 7.49 17.36; Zr 2.75 9.79 17.75; O 1.57 11.40 17.98; Pt 4.67 14.72 19.54; Pt 4.19 8.22 19.68; Pt 1.56 8.20 19.72; Pt 4.21 12.03 19.74; Pt 1.60 12.39 19.80; Pt 2.88 10.12 21.08; Pt 0.27 10.08 21.14"}, "notes_on_the_results": {"doubts": ["In this stack, the top electrode's plane 1, counted from the film, rearranged, with atoms 0.5 Å (rms) from its crystal's sites.", "In the capacitor that it's compared with, the top electrode's plane 1, counted from the film, rearranged, with atoms 0.5 Å (rms) from its crystal's sites.", "Atoms of the film over 6 Å from the defect moved by up to 0.3 Å, so the energy includes a change in the film itself.", "At one face or both, the electrode's atoms moved by a median of up to 0.5 Å against the film, so the energy includes its sliding or rearranging."]}, "run_times": ["r²SCAN+rVV10 relaxation of the film's bulk crystal in VASP (12 atoms): 974 s on 32 vCPUs (AMD EPYC).", "r²SCAN+rVV10, PBEsol, LDA, RPBE, TASK band edges of the film's bulk crystal in VASP (12 atoms): 110 s on 32 vCPUs (AMD EPYC).", "HSE06 band edges of the film's bulk crystal in VASP (12 atoms): 2,856 s on 32 vCPUs (AMD EPYC).", "r²SCAN+rVV10 Berry phases and PBEsol optical permittivity of the film's bulk crystal in VASP (12 atoms): 1,084 s on 32 vCPUs (AMD EPYC).", "r²SCAN+rVV10 relaxation of an electrode's bulk crystal in VASP (4 atoms): 309 s on 16 vCPUs (AMD EPYC).", "r²SCAN+rVV10 relaxation and single points of a molecule in VASP (2 atoms): 313 s on 16 vCPUs (AMD EPYC).", "search for an interface's structure with the learned potential PET-MAD, 2 runs (128 atoms): 662 to 749 s each on 32 vCPUs (Intel Xeon).", "first relaxation of a capacitor with the learned potential PET-MAD, 8 runs (164 to 200 atoms): 19 to 33 s each on 8 vCPUs (AMD EPYC, Intel Xeon).", "r²SCAN+rVV10 relaxation of a capacitor in VASP, with steps from PET-MAD, 17 runs (164 to 200 atoms): 1,773 to 6,048 s each on 32 vCPUs (AMD EPYC, Intel Xeon).", "search for a defect's site with the learned potential PET-MAD, 3 runs (200 atoms): 100 to 169 s each on 32 vCPUs (AMD EPYC, Intel Xeon).", "r²SCAN+rVV10 single point of a capacitor in VASP, with Bader charges by critic2, 2 runs (199 to 200 atoms): 2,081 to 2,765 s each on 32 vCPUs (AMD EPYC).", "PBEsol, LDA, RPBE single points of a capacitor in VASP, 2 runs (199 to 200 atoms): 2,031 to 2,192 s each on 32 vCPUs (AMD EPYC).", "PBEsol single point of a capacitor in VASP, 2 runs (199 to 200 atoms): 2,189 to 3,168 s each on 32 vCPUs (AMD EPYC).", "r²SCAN+rVV10 single point of a capacitor with spin in VASP, 2 runs (199 to 200 atoms): 2,983 to 3,914 s each on 32 vCPUs (AMD EPYC, Intel Xeon).", "TASK single point of a capacitor in VASP (200 atoms): 1,978 s on 32 vCPUs (AMD EPYC).", "r²SCAN+rVV10 band edges and Berry phase of a crystal that repeats the film's middle in VASP (12 atoms): 82 s on 32 vCPUs (Intel Xeon)."]}